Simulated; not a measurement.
{"material": "R3m Sb₂TeSe₂(0001) on P6₃mc CdS(0001)A", "family": "junctions of semiconductors and insulators", "design": {"substrate": "CdS", "film": "Sb2TeSe2", "fit": 1}, "method": "One abrupt interface between two stoichiometric slabs in vacuum, at 0 K, with the film strained to the substrate. Indices are on the axes of each space group's standard setting. Each crystal was relaxed beforehand in r²SCAN+rVV10 in VASP. The learned potential PET-MAD ranked its faces and endings, and with D3 chose the arrangement, and but for magnetic metals and some other magnets set the film's thinning and inner displacements and each slab's far face, which DFT holds as they are. r²SCAN+rVV10 in our DFT code (PAW, 480 eV, dipole correction) relaxed up to 6 Å on each side of the interface, and the same atoms of each slab alone, for up to three pairs of endings. The values are those of the pair with the highest work of separation less the cost of its two cuts, which is the potential's less what the bare slabs gain in DFT. Band edges are those of the unstrained bulk crystals in HSE06, plus any spin–orbit shift, lined up by the atoms' potentials in each slab's middle, and followed to the interface along any field there. The spin–orbit shifts of Sb₂TeSe₂ are HSE06's own, on that build. They're how far the whole zone's edges move, against the mean potential, when the coupling is turned on. The spin–orbit shifts of CdS are from r²SCAN in VASP. A bare slab's levels follow its field only until a band edge reaches the Fermi level, but the dipole follows it all the way, as the joined cell's levels do.", "check_against_measurements": {"summary": "The valence offsets were compared with published measurements on 103 pairs, whatever face was measured, and the conduction offsets on 40, many of them derived from measured gaps. They were 0.91 and 0.93 eV off (root mean square). Half of the valence offsets were within 0.38 eV, but 19 missed by over 1 eV, and the worst by 3.9 eV. Sorted afterwards, those with a face that is said to be made neutral by a partly filled plane, or with a warning of a field, did no better than predicting no change, and those with a gap of over 6 eV were about 1.2 eV off. The work and the dipole are unchecked. About a fifth of the library was added after this comparison: most of its magnets, ordered alloys and semimetals, every crystal of over 24 atoms, and those with Pr, Nd or a noble gas.", "properties": {"valence offset": {"bar": "missed, with a mean error in a change of 0.92 eV, against a bar of 0.35 and 1.76 for predicting no change", "least_change_taken_as_resolved": "0.95 eV"}, "conduction offset": {"bar": "missed, with a mean error in a change of 0.70 eV, against a bar of 0.35 and 1.42 for predicting no change", "least_change_taken_as_resolved": "0.95 eV"}}}, "known_limit": "Our DFT code often warns that a k-mesh, which is shifted off Γ, lacks the crystal's symmetry. For 107 bulk crystals with that warning, the HSE06 gaps were within 0.1 eV of VASP's. Its effect on the slabs is untested.", "warnings": ["Nothing tests how far the two crystals would react in time, or whether this interface could be grown. Other faces, endings or oxygen contents can give very different values."], "caution": "Some of these results are doubtful; see the notes after them.", "substrate": {"formula": "CdS", "space_group": "P6_3mc", "lattice_lengths_A": [4.149, 4.149, 6.761], "face": "(0001)A", "cells_in_the_ending": 4, "outer_planes_before_relaxing": "Cd₃, S₄ at 0.8 Å", "on_the_relaxed_bare_face": "each element's outermost atom lies at a depth of 0.0 Å for Cd and 0.1 Å for S", "hse06_gap_eV": 2.19, "r2scan_rvv10_gap_without_spin_orbit_coupling_eV": 1.59, "spin_orbit_coupling_included": true, "bare_ionisation_energy_eV": 6.09, "bare_electron_affinity_eV": 3.89}, "film": {"formula": "Sb2TeSe2", "space_group": "R3m", "lattice_lengths_A": [4.113, 4.113, 29.757], "face": "(0001)", "cells_in_the_ending": 1, "outer_planes_before_relaxing": "Te, Sb at 1.8 Å", "on_the_relaxed_bare_face": "each element's outermost atom lies at a depth of 0.0 Å for Te, 1.8 Å for Sb and 3.6 Å for Se", "note": "The lattice lengths are the unstrained crystal's, and the bare levels the strained film's.", "hse06_gap_eV": 0.33, "r2scan_rvv10_gap_without_spin_orbit_coupling_eV": 0.57, "spin_orbit_coupling_included": true, "bare_ionisation_energy_eV": null, "bare_electron_affinity_eV": null}, "fit": "4 cells of Sb₂TeSe₂(0001) on 4 of CdS(0001)A, with [11-20] along [11-20], in 59.6 Å² and 116 atoms; the film is strained by +0.9% and +0.9% in the plane and −0.7% along its normal", "values": {"valence_offset_eV": 0.54, "conduction_offset_eV": -1.32, "work_of_separation_J_per_m2": 0.37, "shortest_distance_across_A": 3.2, "interface_dipole_eV": -0.58, "alignment": "straddling (type I), with the lower conduction edge in Sb₂TeSe₂ and the higher valence edge in Sb₂TeSe₂"}, "standard_errors": {"valence_offset_eV": 0.11, "conduction_offset_eV": 0.11, "interface_dipole_eV": 0.11}, "definitions": {"valence_offset_eV": "The film's valence edge less the substrate's.", "conduction_offset_eV": "The film's conduction edge less the substrate's.", "work_of_separation_J_per_m2": "The energy to part the interface into two relaxed slabs, with the film still strained.", "shortest_distance_across_A": "The shortest distance between an atom of the substrate and one of the film.", "interface_dipole_eV": "How far joining raises the film's levels against the substrate's, from where a common vacuum level puts them.", "standard_errors": "Rough allowances for tied endings, a field in a slab, charge in r²SCAN's bands or a semimetal's gap on the k-mesh. They aren't statistical, and leave out the method's own error."}, "search": ["the learned potential PET-MAD, with D3's dispersion, relaxed 32 placings of 2 pairs of endings, and has a work of separation of 0.39 J/m² for this one", "CdS(0001)A is made neutral by a partly filled outer plane, and ends, before relaxing and in 4 cells of its face, in Cd₃, S₄ at 0.8 Å", "Sb₂TeSe₂ ends, before relaxing and in one cell of its face, in Te, Sb at 1.8 Å"], "other_endings": ["in the same DFT with CdS ending in S, Cd₄ at 2.5 Å, which ranks 0.14 J/m² behind: valence offset +1.14 eV, conduction offset −0.72 eV, dipole −0.55 eV and work of separation 0.26 J/m², with a bare ionisation energy of 6.66 eV for CdS and Te–S nearest across (its joined cell's furthest atom, of S, moved 2.65 Å; less sure, for a field in a slab, charge in r²SCAN's own bands, states deep in a bare slab's gap, a rearranged joined cell and a rearranged bare slab)"], "bonding": "shortest distance across 3.20 Å (Te–Cd, the film's atom first); contacts within 1.17 times their covalent radii and 0.7 Å of both atoms' shortest: Te–Cd 5.0 per nm² at 3.20–3.21 Å", "structure": {"cell_A": [[8.298, 0.0, 0.0], [-4.149, 7.187, 0.0], [0.0, 0.0, 64.8]], "symbols": "Cd S S S S Cd Cd Cd Cd S S S S Cd Cd Cd Cd S S S S Cd Cd Cd Cd S S S S Cd Cd Cd Cd S S S S Cd Cd Cd Cd S S S S Cd Cd Cd Cd S S S S Cd Cd Cd Se Sb Se Sb Te Se Sb Se Sb Te Se Sb Se Sb Te Se Sb Se Sb Te Se Sb Se Sb Te Se Sb Se Sb Te Se Sb Se Sb Te Se Sb Se Sb Te Se Sb Se Sb Te Se Sb Se Sb Te Se Sb Se Sb Te Se Sb Se Sb Te", "substrate_atoms": 56, "positions_from_the_learned_potential_A": [[-0.05, 2.4, 6.65], [6.33, 1.28, 7.94], [4.14, 4.8, 7.59], [1.92, 1.29, 7.95], [-0.01, 4.65, 7.94], [2.18, 5.93, 8.61], [4.12, 2.54, 8.61], [-2.21, 5.95, 8.62], [-0.03, 2.42, 9.35], [2.07, 5.99, 11.22], [4.15, 2.39, 11.22], [-2.07, 5.99, 11.23], [0.0, 2.39, 11.72], [6.22, 1.2, 12.14], [4.15, 4.79, 12.14], [2.07, 1.2, 12.14], [-0.0, 4.79, 12.14], [6.22, 1.2, 14.68], [4.15, 4.79, 14.68], [2.07, 1.2, 14.68], [-0.0, 4.79, 14.68], [2.07, 5.99, 15.52], [4.15, 2.4, 15.52], [-2.07, 5.99, 15.52], [-0.0, 2.4, 15.52], [2.07, 5.99, 18.07], [4.15, 2.4, 18.07], [-2.07, 5.99, 18.07], [-0.0, 2.4, 18.07], [6.22, 1.2, 18.9], [4.15, 4.79, 18.9], [2.07, 1.2, 18.9], [-0.0, 4.79, 18.9], [6.22, 1.2, 21.45], [4.15, 4.79, 21.45], [2.07, 1.2, 21.45], [-0.0, 4.79, 21.45], [2.07, 5.99, 22.29], [4.15, 2.4, 22.29], [-2.07, 5.99, 22.29], [-0.0, 2.4, 22.29], [2.1, 5.99, 24.78], [4.2, 2.42, 24.83], [-2.06, 5.97, 24.83], [-0.0, 2.41, 24.84], [6.25, 1.15, 25.71], [4.12, 4.83, 25.7], [2.1, 1.21, 25.57], [0.07, 4.82, 25.7], [6.27, 1.0, 28.23], [4.01, 4.92, 28.23], [2.12, 1.22, 28.14], [0.23, 4.92, 28.22], [4.32, 2.49, 28.39], [-2.03, 5.86, 28.38], [-0.08, 2.49, 28.38], [2.22, 3.63, 58.15], [2.21, 1.24, 56.68], [0.14, 2.44, 54.86], [2.21, 3.63, 53.03], [0.14, 4.83, 51.27], [0.14, 2.44, 48.29], [2.21, 3.63, 46.8], [0.14, 4.83, 45.01], [0.14, 2.44, 43.18], [2.21, 3.63, 41.42], [0.14, 4.83, 38.44], [0.14, 2.44, 36.95], [2.21, 3.64, 35.16], [6.36, 1.2, 33.3], [0.14, 2.44, 31.61], [-1.93, 3.63, 58.15], [6.36, 1.24, 56.68], [4.29, 2.44, 54.86], [-1.94, 3.63, 53.03], [4.28, 4.83, 51.27], [4.28, 2.44, 48.29], [-1.94, 3.63, 46.8], [4.28, 4.83, 45.01], [4.28, 2.44, 43.18], [-1.94, 3.63, 41.42], [4.28, 4.83, 38.44], [4.28, 2.44, 36.95], [-1.94, 3.64, 35.16], [2.21, 1.24, 33.35], [4.28, 2.44, 31.62], [4.29, 0.04, 58.15], [0.14, 4.83, 56.68], [-1.93, 6.03, 54.86], [4.28, 0.04, 53.03], [2.21, 1.24, 51.27], [-1.94, 6.03, 48.29], [4.28, 0.04, 46.8], [2.21, 1.24, 45.01], [-1.94, 6.03, 43.18], [4.28, 0.04, 41.42], [2.21, 1.24, 38.44], [-1.94, 6.03, 36.95], [4.28, 0.04, 35.16], [4.24, 4.86, 33.29], [-1.94, 6.04, 31.61], [0.14, 0.04, 58.15], [4.29, 4.83, 56.68], [2.22, 6.03, 54.86], [0.14, 0.04, 53.03], [6.36, 1.24, 51.27], [2.21, 6.03, 48.29], [0.14, 0.04, 46.8], [6.36, 1.24, 45.01], [2.21, 6.03, 43.18], [0.14, 0.04, 41.42], [6.36, 1.24, 38.44], [2.21, 6.03, 36.95], [0.13, 0.04, 35.16], [0.17, 4.86, 33.3], [2.2, 6.03, 31.5]], "relaxed_positions_A": [[-0.05, 2.4, 6.65], [6.33, 1.28, 7.94], [4.14, 4.8, 7.59], [1.92, 1.29, 7.95], [-0.01, 4.65, 7.94], [2.18, 5.93, 8.61], [4.12, 2.54, 8.61], [-2.21, 5.95, 8.62], [-0.03, 2.42, 9.35], [2.07, 5.99, 11.22], [4.15, 2.39, 11.22], [-2.07, 5.99, 11.23], [0.0, 2.39, 11.72], [6.22, 1.2, 12.14], [4.15, 4.79, 12.14], [2.07, 1.2, 12.14], [0.0, 4.79, 12.14], [6.22, 1.2, 14.68], [4.15, 4.79, 14.68], [2.07, 1.2, 14.68], [0.0, 4.79, 14.68], [2.07, 5.99, 15.52], [4.15, 2.4, 15.52], [-2.07, 5.99, 15.52], [0.0, 2.4, 15.52], [2.07, 5.99, 18.07], [4.15, 2.4, 18.07], [-2.07, 5.99, 18.07], [0.0, 2.4, 18.07], [6.22, 1.2, 18.9], [4.15, 4.79, 18.9], [2.07, 1.2, 18.9], [0.0, 4.79, 18.9], [6.22, 1.2, 21.45], [4.15, 4.79, 21.45], [2.07, 1.2, 21.45], [0.0, 4.79, 21.45], [2.07, 5.99, 22.29], [4.15, 2.4, 22.29], [-2.07, 5.99, 22.29], [0.0, 2.4, 22.29], [2.09, 6.0, 24.78], [4.2, 2.42, 24.83], [-2.05, 5.97, 24.83], [-0.0, 2.42, 24.83], [6.25, 1.15, 25.71], [4.12, 4.83, 25.71], [2.1, 1.21, 25.58], [0.06, 4.83, 25.7], [6.27, 1.0, 28.24], [4.0, 4.92, 28.24], [2.12, 1.21, 28.16], [0.23, 4.91, 28.23], [4.32, 2.48, 28.39], [-2.03, 5.85, 28.39], [-0.08, 2.48, 28.39], [2.22, 3.63, 58.17], [2.21, 1.23, 56.69], [0.14, 2.43, 54.87], [2.21, 3.63, 53.04], [0.14, 4.83, 51.29], [0.14, 2.43, 48.31], [2.21, 3.63, 46.82], [0.14, 4.83, 45.03], [0.14, 2.43, 43.19], [2.21, 3.63, 41.44], [0.14, 4.83, 38.46], [0.14, 2.43, 36.97], [2.2, 3.63, 35.14], [6.35, 1.2, 33.31], [0.13, 2.44, 31.6], [-1.93, 3.63, 58.17], [6.36, 1.23, 56.69], [4.29, 2.43, 54.87], [-1.94, 3.63, 53.04], [4.29, 4.83, 51.29], [4.29, 2.43, 48.31], [-1.94, 3.63, 46.82], [4.29, 4.83, 45.03], [4.29, 2.43, 43.19], [-1.94, 3.63, 41.44], [4.29, 4.83, 38.46], [4.29, 2.43, 36.97], [-1.94, 3.63, 35.16], [2.2, 1.24, 33.38], [4.26, 2.44, 31.6], [4.29, 0.04, 58.17], [0.14, 4.83, 56.69], [-1.93, 6.03, 54.87], [4.29, 0.04, 53.04], [2.21, 1.23, 51.29], [-1.94, 6.03, 48.31], [4.29, 0.04, 46.82], [2.21, 1.23, 45.03], [-1.94, 6.03, 43.19], [4.29, 0.04, 41.44], [2.21, 1.23, 38.46], [-1.94, 6.03, 36.97], [4.28, 0.04, 35.14], [4.25, 4.85, 33.31], [-1.96, 6.05, 31.59], [0.14, 0.04, 58.17], [4.29, 4.83, 56.69], [2.22, 6.03, 54.87], [0.14, 0.04, 53.04], [6.36, 1.23, 51.29], [2.21, 6.03, 48.31], [0.14, 0.04, 46.82], [6.36, 1.23, 45.03], [2.21, 6.03, 43.19], [0.14, 0.04, 41.44], [6.36, 1.23, 38.46], [2.21, 6.03, 36.97], [0.13, 0.04, 35.14], [0.16, 4.85, 33.31], [2.19, 6.04, 31.49]], "largest_force_eV_per_A": 0.018}, "notes_on_the_results": {"warnings": ["The slab of CdS carries a field, by which its levels are put 0.22 eV higher at the interface than in its middle. The values are less sure for that.", "CdS's bare levels, and so the dipole, are those of its partly filled plane, and may be far from a real surface's. So may the line-up, where the crystals hardly bond.", "The slab of Sb₂TeSe₂ carries a field, by which its levels are put 0.73 eV lower at the interface than in its middle. The values are less sure for that.", "In the slab of Sb₂TeSe₂, the elements' potentials have shifted from the bulk's by amounts that differ by 0.30 eV, and their mean places its edges.", "Alone, the slab of Sb₂TeSe₂ has states deep in its gap, as a face that isn't fully reconstructed does. Its bare levels, the dipole and the work may therefore be far from a real surface's, and so may the line-up where the crystals hardly bond.", "Spin–orbit coupling may close or invert Sb₂TeSe₂'s gap, so its edges may be out by a few tenths of an eV.", "The comparison with measurements had no search of the whole zone, and took every spin–orbit shift from r²SCAN, so it doesn't test how the edges of Sb₂TeSe₂ are found here."], "why_null": "Values of bare_ionisation_energy_eV and bare_electron_affinity_eV that aren't known to be sound are left out."}, "run_times": ["structure search with the learned potential PET-MAD and D3 (116 atoms): 175 s on 16 vCPUs (Intel Xeon).", "r²SCAN+rVV10 potentials and edges of a bulk crystal in our DFT code, 2 runs (4 to 5 atoms): 5 to 6 s each on 16 vCPUs (AMD EPYC, Intel Xeon).", "HSE06 band edges of a bulk crystal in our DFT code, 2 runs (4 to 5 atoms): 21 to 23 s each on 16 vCPUs (Intel Xeon).", "r²SCAN+rVV10 relaxation of a slab in our DFT code, 5 runs (56 to 116 atoms): 23 to 225 s each on 16 vCPUs (AMD EPYC, Intel Xeon).", "r²SCAN+rVV10 single point of a slab in our DFT code, 5 runs (56 to 116 atoms): 63 to 317 s each on 16 vCPUs (AMD EPYC).", "HSE06 band edges of CdS, at listed points and over the zone, in our DFT code (4 atoms): 12 s on 16 vCPUs (AMD EPYC).", "HSE06 band edges of Sb₂TeSe₂, at listed points and over the zone, in our DFT code (5 atoms): 22 s on 16 vCPUs (Intel Xeon).", "HSE06 band edges of Sb₂TeSe₂ over the zone, without and with spin–orbit coupling, each started from r²SCAN, in our DFT code (5 atoms): 251 s on 16 vCPUs (Intel Xeon)."]}